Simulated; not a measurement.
{"material": "Pm-3m ScAl₃(110) on Pnma Sb₂Se₃(100)", "family": "metals on semiconductors and insulators", "design": {"substrate": "Sb2Se3", "film": "ScAl3", "fit": 1}, "method": "One abrupt interface between two stoichiometric slabs in vacuum, at 0 K, with the film strained to the substrate. Indices are on the axes of each space group's standard setting. Each crystal was relaxed beforehand in r²SCAN+rVV10 in VASP. The learned potential PET-MAD ranked its faces and endings, and with D3 chose the arrangement, and but for magnetic metals and some other magnets set the film's thinning and inner displacements and each slab's far face, which DFT holds as they are. r²SCAN+rVV10 in our DFT code (PAW, 480 eV, dipole correction) relaxed up to 6 Å on each side of the interface, and the same atoms of each slab alone, for up to three pairs of endings. The values are those of the pair with the highest work of separation less the cost of its two cuts, which is the potential's less what the bare slabs gain in DFT. Band edges are those of the unstrained bulk crystals in HSE06, plus any spin–orbit shift from r²SCAN in VASP, lined up by the atoms' potentials in each slab's middle, and followed to the interface along any field there.", "check_against_measurements": {"summary": "The barriers were compared with published measurements on 249 pairs, whatever face was measured and with a pair's two barriers related by its measured gap, and were 0.45 eV off for electrons and 0.53 for holes (root mean square), with the largest misses on wide gaps. Their differences between two substrates under one metal beat predicting none, though for electrons only narrowly without the gaps of over 5 eV, but those between two metals on one substrate didn't: they were 0.44 eV off against 0.38, though 70% of those measured at 0.2 eV or more had the right sign. The works were compared with those of 62 pairs, mostly from liquid drops on ceramics or glass and then raised by 28% (the median by which the solid metals' calculated surface energies exceed their liquids' measured surface tensions), and were 0.76 J/m² too high on average, most of all on nitrides, SiC and diamond, and their differences were worse than predicting none (1.04 against 0.54 J/m²). The dipole is unchecked. Where two metals' barriers were calculated to differ by 0.65 eV or more, the measured difference was typically a third of that, so a ranking of metals is the calculation's, and may not hold in real contacts. The 25 electron barriers that were calculated at 0.6 eV or less, with 1.5 eV or more for holes, were 0.5 eV too low on average. About a fifth of the library was added after this comparison: most of its magnets, ordered alloys and semimetals, every crystal of over 24 atoms, and those with Pr, Nd or a noble gas. Eleven electron barriers with those metals, seven of them Cr's, were then 0.77 eV off, or 0.43 without Cr on BN, which was 2.2 eV too low. Three more were stopped unfinished.", "properties": {"electron barrier": {"bar": "missed, with an error in a change of substrate of 0.63 eV, against a bar of 0.40 and 1.31 for predicting no change", "least_change_taken_as_resolved": "0.65 eV"}, "hole barrier": {"bar": "missed, with an error in a change of substrate of 0.80 eV, against a bar of 0.40 and 1.71 for predicting no change", "least_change_taken_as_resolved": "0.8 eV"}}, "failed": {"a barrier's change between two metals on one substrate": "an error of 0.44 eV, against a bar of 0.40 and 0.38 for predicting no change", "work of separation": "an error in a change of 1.04 J/m², against a bar of 0.45 and 0.54 for predicting no change"}}, "warnings": ["Nothing tests whether the two crystals would react, or whether this interface could be grown. Other faces, endings or oxygen contents can give very different values."], "caution": "Some of these results are doubtful; see the notes after them.", "substrate": {"formula": "Sb2Se3", "space_group": "Pnma", "lattice_lengths_A": [11.993, 3.991, 11.636], "face": "(100)", "cells_in_the_ending": 1, "outer_planes_before_relaxing": "Se, SbSe at 0.9 Å, SbSe at 2.0 Å, SbSe at 3.0 Å", "hse06_gap_eV": 1.34, "r2scan_rvv10_gap_without_spin_orbit_coupling_eV": 1.12, "spin_orbit_coupling_included": true, "bare_ionisation_energy_eV": 5.47, "bare_electron_affinity_eV": 4.13}, "film": {"formula": "ScAl3", "space_group": "Pm-3m", "lattice_lengths_A": [4.079, 4.079, 4.079], "face": "(110)", "cells_in_the_ending": 1, "outer_planes_before_relaxing": "ScAl, Al₂ at 1.4 Å, ScAl at 2.9 Å", "note": "The lattice lengths are the unstrained crystal's, and the bare levels the strained film's.", "bare_work_function_eV": 3.55}, "fit": "2 cells of ScAl₃(110) on 1 of Sb₂Se₃(100), with [001] along [010], in 46.4 Å² and 72 atoms; the film is strained by +0.8% and −2.2% in the plane and +0.8% along its normal", "values": {"electron_barrier_eV": 0.34, "hole_barrier_eV": 1.0, "work_of_separation_J_per_m2": 1.69, "shortest_distance_across_A": 2.64, "interface_dipole_eV": -0.92}, "standard_errors": {}, "definitions": {"electron_barrier_eV": "The substrate's conduction edge less the Fermi level.", "hole_barrier_eV": "The Fermi level less the substrate's valence edge.", "work_of_separation_J_per_m2": "The energy to part the interface into two relaxed slabs, with the film still strained.", "shortest_distance_across_A": "The shortest distance between an atom of the substrate and one of the film.", "interface_dipole_eV": "How far joining raises the film's levels against the substrate's, from where a common vacuum level puts them."}, "search": ["the learned potential PET-MAD, with D3's dispersion, relaxed 32 placings of 2 pairs of endings, and has a work of separation of 1.89 J/m² for this one", "Sb₂Se₃ ends, before relaxing and in one cell of its face, in Se, SbSe at 0.9 Å, SbSe at 2.0 Å, SbSe at 3.0 Å", "ScAl₃ ends, before relaxing and in one cell of its face, in ScAl, Al₂ at 1.4 Å, ScAl at 2.9 Å"], "other_endings": ["in the same DFT with ScAl₃ ending in Al₂, ScAl at 1.4 Å, Al₂ at 2.9 Å, which ranks 0.72 J/m² behind: electron barrier 0.76 eV, hole barrier 0.58 eV, dipole −0.76 eV and work of separation 0.98 J/m² (its joined cell's furthest atom, of Se, moved 1.82 Å; less sure, for a rearranged joined cell)"], "bonding": "shortest distance across 2.64 Å (Al–Se, the film's atom first); contacts within 1.17 times their covalent radii and 0.7 Å of both atoms' shortest: Al–Se 8.6 per nm² at 2.64–2.77 Å, Sc–Se 8.6 per nm² at 2.69–2.85 Å, Al–Sb 6.5 per nm² at 2.77–2.91 Å, Sc–Sb 4.3 per nm² at 2.83 Å", "structure": {"cell_A": [[3.991, 0.0, 0.0], [0.0, 11.636, 0.0], [0.0, 0.0, 48.0]], "symbols": "Se Sb Se Se Sb Sb Se Se Sb Se Se Sb Se Se Sb Sb Se Se Sb Se Se Sb Se Se Sb Sb Se Se Sb Se Se Sb Se Se Sb Sb Se Se Sb Se Al Al Sc Al Al Al Sc Al Al Al Sc Al Al Al Sc Al Al Al Sc Al Al Al Sc Al Al Al Sc Al Al Al Sc Al", "substrate_atoms": 40, "positions_from_the_learned_potential_A": [[0.99, 2.22, 6.89], [2.99, 0.53, 7.77], [2.99, 5.28, 7.71], [1.0, 10.08, 8.89], [0.99, 4.04, 8.95], [2.99, 7.88, 9.87], [2.99, 1.49, 10.14], [0.99, 6.42, 10.97], [0.99, 11.21, 11.22], [2.99, 9.39, 12.04], [1.0, 3.57, 13.0], [2.99, 5.38, 13.78], [2.99, 0.63, 13.99], [1.0, 7.3, 14.88], [1.0, 2.0, 15.16], [2.99, 9.64, 15.88], [2.99, 4.33, 16.16], [1.0, 11.0, 17.05], [1.0, 6.26, 17.26], [2.99, 8.07, 18.04], [1.0, 2.25, 18.99], [2.99, 0.44, 19.77], [2.99, 5.18, 19.99], [1.0, 10.15, 20.87], [1.0, 3.82, 21.16], [2.99, 7.81, 21.87], [2.99, 1.49, 22.16], [1.0, 6.45, 23.04], [1.0, 11.2, 23.26], [2.99, 9.39, 24.04], [1.0, 3.51, 24.88], [3.02, 5.27, 25.75], [3.0, 0.5, 26.12], [1.0, 7.03, 26.89], [0.99, 2.12, 27.14], [0.87, 9.76, 26.89], [3.01, 3.96, 28.21], [0.99, 0.87, 29.83], [1.0, 6.64, 29.58], [2.93, 9.5, 28.74], [1.01, 9.45, 41.11], [1.01, 6.4, 41.1], [3.0, 7.93, 39.67], [3.01, 10.84, 39.87], [1.01, 6.45, 38.28], [1.01, 9.4, 38.28], [3.0, 10.84, 36.81], [3.01, 7.93, 36.8], [1.01, 9.39, 35.34], [1.01, 6.46, 35.34], [3.0, 7.94, 33.9], [3.0, 10.83, 33.91], [1.01, 6.43, 32.52], [1.01, 9.43, 32.43], [3.0, 10.93, 30.99], [3.01, 8.0, 30.92], [1.01, 3.64, 41.11], [1.01, 0.58, 41.1], [3.0, 2.11, 39.67], [3.01, 5.02, 39.87], [1.01, 0.64, 38.28], [1.01, 3.58, 38.28], [3.0, 5.02, 36.81], [3.01, 2.11, 36.8], [1.01, 3.58, 35.33], [1.01, 0.66, 35.38], [3.0, 2.1, 33.91], [3.0, 5.01, 33.86], [1.01, 0.66, 32.56], [1.01, 3.62, 32.42], [3.0, 5.03, 30.83], [3.0, 2.21, 31.02]], "relaxed_positions_A": [[0.99, 2.22, 6.89], [2.99, 0.53, 7.77], [2.99, 5.28, 7.71], [1.0, 10.08, 8.89], [0.99, 4.04, 8.95], [2.99, 7.88, 9.87], [2.99, 1.49, 10.14], [0.99, 6.42, 10.97], [0.99, 11.21, 11.22], [2.99, 9.39, 12.04], [1.0, 3.57, 13.0], [2.99, 5.38, 13.78], [2.99, 0.63, 13.99], [1.0, 7.3, 14.88], [1.0, 2.0, 15.16], [2.99, 9.64, 15.88], [2.99, 4.33, 16.16], [1.0, 11.0, 17.05], [1.0, 6.26, 17.26], [2.99, 8.07, 18.04], [1.0, 2.25, 18.99], [2.99, 0.44, 19.77], [2.99, 5.18, 19.99], [1.0, 10.15, 20.87], [1.0, 3.82, 21.16], [2.99, 7.81, 21.87], [2.99, 1.49, 22.16], [1.0, 6.45, 23.04], [1.0, 11.2, 23.26], [2.99, 9.39, 24.04], [1.0, 3.51, 24.88], [3.0, 5.34, 25.74], [3.0, 0.45, 26.1], [1.0, 7.03, 26.86], [0.99, 2.14, 27.12], [0.96, 9.78, 26.89], [3.0, 3.96, 28.19], [1.0, 0.8, 29.87], [1.0, 6.61, 29.64], [2.98, 9.43, 28.76], [1.0, 9.48, 41.17], [1.0, 6.42, 41.17], [3.0, 7.96, 39.74], [3.0, 10.87, 39.93], [1.01, 6.48, 38.34], [1.01, 9.43, 38.34], [3.0, 10.87, 36.87], [3.0, 7.96, 36.87], [1.01, 9.42, 35.39], [1.01, 6.49, 35.39], [3.0, 7.96, 33.96], [3.0, 10.84, 33.96], [1.0, 6.46, 32.55], [1.0, 9.42, 32.49], [3.0, 10.91, 31.01], [3.0, 8.01, 30.98], [1.0, 3.67, 41.17], [1.0, 0.61, 41.17], [3.0, 2.14, 39.74], [3.0, 5.05, 39.93], [1.01, 0.67, 38.34], [1.01, 3.61, 38.34], [3.0, 5.05, 36.87], [3.0, 2.14, 36.87], [1.01, 3.62, 35.38], [1.0, 0.67, 35.42], [3.0, 2.12, 33.98], [3.0, 5.04, 33.91], [1.0, 0.67, 32.63], [1.0, 3.62, 32.48], [3.0, 5.0, 30.84], [3.0, 2.22, 31.08]], "largest_force_eV_per_A": 0.024}, "notes_on_the_results": {"known_limit": "The crystals have begun to react or mix, which the values include, where atoms have lost at least half of their shortest bonds to their own crystal and are bonded to the other: 1 Se of Sb₂Se₃ (from Sb to Al) and 1 Sb of Sb₂Se₃ (from Se to Al). Against measurements of liquid metals on crystals with a gap, this method's works of separation did worse than predicting no change. They are those of ideal, clean faces, and can be many times the measured ones, above all on diamond, SiC and nitrides.", "warnings": ["The joined cell has rearranged, moving an atom of Sb in Sb₂Se₃ by 2.3 Å, and another search could end elsewhere."]}, "run_times": ["structure search with the learned potential PET-MAD and D3 (72 atoms): 242 s on 16 vCPUs (AMD EPYC).", "r²SCAN+rVV10 potentials and edges of a bulk crystal in our DFT code (20 atoms): 27 s on 16 vCPUs (AMD EPYC).", "HSE06 band edges of a bulk crystal in our DFT code (20 atoms): 43 s on 16 vCPUs (AMD EPYC).", "r²SCAN+rVV10 relaxation of a slab in our DFT code, 5 runs (32 to 72 atoms): 24 to 149 s each on 16 vCPUs (AMD EPYC, Intel Xeon).", "r²SCAN+rVV10 single point of a slab in our DFT code, 5 runs (32 to 72 atoms): 12 to 388 s each on 16 vCPUs (AMD EPYC, Intel Xeon)."]}